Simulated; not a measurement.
{"formula": "HfNb3B4", "space_group": "Pmm2", "property": "plasma frequency and Fermi velocity", "method": {"name": "r²SCAN", "program": "The DFT code and BoltzTraP2 26.3.1", "known_error": "In our tests on 28 metals, its plasma frequencies missed the measured ones by 13% in the median and were mostly too high, most of all in the magnets Fe and FeSn, at 1.7 and 2.6 times the measured."}, "notes": ["BoltzTraP2 interpolated the bands from 924 irreducible k-points. The sums over the Fermi surface are at 300 K, without spin–orbit coupling. The plasma frequency is Drude's, unscreened. All electrons are taken to have one mean free path λ, which isn't calculated. Correlations that make electrons heavier are left out."], "values": {"plasma_frequency_eV": 3.66, "rms_fermi_velocity_1e5_m_per_s": 5.12, "resistivity_times_mean_free_path_1e-16_ohm_m2": 19.9, "lowest_plasma_frequency_eV": 2.97, "highest_plasma_frequency_eV": 4.47, "resistivity_times_mean_free_path_along_best_axis_1e-16_ohm_m2": 14.1, "resistivity_times_mean_free_path_along_worst_axis_1e-16_ohm_m2": 28.2}, "structure": {"cell": {"a": 3.176, "b": 3.329, "c": 8.894}, "sites": [["Hf", "1a", 0, 0, 0], ["Nb", "1b", 0, 0.5, 0.5015], ["Nb", "1c", 0.5, 0, 0.2952], ["Nb", "1d", 0.5, 0.5, 0.786], ["B", "1a", 0, 0, 0.7017], ["B", "1b", 0, 0.5, 0.2094], ["B", "1c", 0.5, 0, 0.5876], ["B", "1d", 0.5, 0.5, 0.0986]], "relaxed_in": "r²SCAN", "starting_structure": "a guess, made by putting other elements into another crystal's structure, and relaxing or resizing it with learned potentials"}, "ground_state": {"method": "r²SCAN", "program": "dft", "energy_above_hull_meV_per_atom": 5, "magnetic_order": "none"}, "notes_on_the_results": {"notes": ["The plasma frequency is 4.47 eV along a, 3.38 along b and 2.97 along c, with a root mean square of 3.66. On their own k-mesh, these sums have 0.23 states per eV and atom at the Fermi level.", "The resistivity times λ is 14.1 × 10⁻¹⁶ Ω m² along a, 22.8 along b and 28.2 along c, with a harmonic mean of 19.9."]}, "run_times": {"this_property": ["r²SCAN single point with band energies (8 atoms, 432 k-points, bands at 150 k-points): 23 s on 4 vCPUs (AMD EPYC).", "r²SCAN single point with band energies, 4 runs (8 atoms, 432 k-points): from 11 s (bands at 320 k-points) to 18 s (bands at 924 k-points) on 16 vCPUs (AMD EPYC), summing to 54 s.", "BoltzTraP2, band interpolation and Boltzmann transport, 3 runs (8 atoms, 5 bands): from 5 s (150 irreducible k-points) to 7 s (924 irreducible k-points) on 4 vCPUs, summing to 19 s.", "Together these used 17 vCPU-minutes."]}}